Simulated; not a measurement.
{"formula": "Y4GeTe4", "space_group": "C2/m", "property": "dielectric response", "method": {"name": "r²SCAN perturbation theory for the field, and r²SCAN+rVV10 finite displacements for the vibrations, at 0 K", "program": "dft", "known_error": "In our tests against measurements, in r²SCAN, electronic permittivities were typically 5% off (81 crystals)."}, "notes": ["HSE06, or a U, can also open a gap in a crystal that is really a metal, and an insulator's response then doesn't apply to it."], "caution": "The crystal's structure or ground state is in some doubt; see the notes after the results.", "structure": {"cell": {"a": 14.326, "b": 4.29, "c": 10.53, "beta": 120.02}, "sites": [["Y", "4i", 0.1922, 0, 0.2917], ["Y", "4i", 0.4102, 0, 0.0944], ["Ge", "2a", 0, 0, 0], ["Te", "4i", 0.1945, 0, 0.7979], ["Te", "4i", 0.3987, 0, 0.5952]], "relaxed_in": "r²SCAN+rVV10", "starting_structure": "a guess, made by putting other elements into another crystal's structure, and relaxing or resizing it with learned potentials"}, "values": {"static_permittivity": null, "electronic_permittivity": null, "ionic_permittivity": null, "refractive_index": null, "principal_refractive_indices": null, "birefringence": null, "reflectance_below_the_gap": null, "electronic_polarisability_Å3_per_formula_unit": null, "static_permittivity_tensor": null, "electronic_permittivity_tensor": null, "born_charges_e": null, "infrared_active_frequencies_cm-1": null, "permittivity_that_each_adds": null, "other_optical_frequencies_cm-1": null, "highest_polar_longitudinal_frequency_cm-1": null}, "ground_state": {"method": "r²SCAN+rVV10", "program": "dft", "energy_above_hull_meV_per_atom": 0, "magnetic_order": "none"}, "notes_on_the_results": {"notes": ["No permittivity is given. In r²SCAN+rVV10 the crystal has no gap, so it screens a steady field completely.", "The crystal has no gap in r²SCAN+rVV10, and a separate run found one of 0.17 eV in HSE06. Band gap in HSE06, with spin–orbit coupling: none, or under 0.05 eV, against 0.17 eV without it.", "The remaining notes are on the crystal's structure and ground state.", "The ground state's bands, in r²SCAN+rVV10, touch or overlap only slightly, and that functional can close a real gap.", "Spin–orbit coupling takes the ground state's density of states at the Fermi level from 0.00 to 0.03 per eV per atom."]}}